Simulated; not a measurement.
{"formula": "Ca2Au3Al2", "space_group": "Cmcm", "property": "orbital make-up of the electronic states", "method": {"name": "r²SCAN, with Löwdin's projections of the states", "program": "our DFT code", "known_error": "In our tests on 61 crystals, our DFT code and VASP agreed within 0.05 eV on a centre and 1 point on a share nine times in ten, but another choice of orbitals often changes a share by 10 to 60% of itself, and typically moves a centre by 0.1 eV, or by 0.3 for an early metal's d and 0.7 for a metal's p."}, "notes": ["Our DFT code projects the states on free atoms' orbitals, made orthogonal by Löwdin's method, and our own script averages over energy, so counts and shares are approximate.", "A shell's centre is the mean energy of the middle 80% of its filled states, over all its element's atoms, and its marks are the means around their 10% and 90% points. Its count includes its share of the bonds, so a formally empty shell has one too.", "Energies are from the Fermi level, and states are counted down to −12 eV, or −17 for Al 3p. A shell may have gaps between its marks, so its centre is a mean and needn't be a level. Weight in a distant band can pull a mark far out, and the centre too.", "Densities of states are of both spins, and are converged to about 5%, except beside narrow peaks and in dips. Those at the Fermi level are averaged over about 0.1 eV, so beside a steep edge they take in its tail.", "The rest of the states lies in shells that aren't named, such as most elements' outer s, or in no orbital, as between the atoms. Most metals' empty p shells aren't projected on, so their neighbours' counts and shares take in part of that weight.", "The empty d shell of Ca is projected on for the shares, and not for the counts.", "The d shell of Ca is wide enough to take in part of the neighbours' states, so its weight at the Fermi level can be too high.", "These states are calculated without spin–orbit coupling, which would split Au 5d."], "values": {"filled_shells": {"Au 5d": {"electrons_per_atom": 9.7, "centre_eV": -5.23, "lower_mark_eV": -6.3, "upper_mark_eV": -4.0}, "Al 3p": {"electrons_per_atom": 2.6, "centre_eV": -3.36, "lower_mark_eV": -7.2, "upper_mark_eV": -0.6}}, "states_at_the_fermi_level_per_eV_per_atom": 0.36, "mean_states_per_eV_per_atom_in_ranges_from_the_fermi_level": {"−1.5 to 0 eV": 0.34, "−0.3 to 0 eV": 0.34, "0 to 0.3 eV": 0.41, "0 to 1.5 eV": 0.45}, "shares_at_the_fermi_level_percent": {"Al 3p": 30, "Ca 3d": 28, "Au 5d": 6, "the rest": 36}, "states_at_the_fermi_level_per_eV_per_atom_of_its_element": {"Ca 3d": 0.36, "Au 5d": 0.054, "Al 3p": 0.38}}, "structure": {"cell": {"a": 4.276, "b": 19.018, "c": 7.343}, "sites": [["Ca", "4c", 0, 0.0578, 0.25], ["Ca", "4c", 0, 0.8519, 0.25], ["Au", "4c", 0, 0.2261, 0.25], ["Au", "8f", 0, 0.4319, 0.0509], ["Al", "8f", 0, 0.3025, 0.5571]], "relaxed_in": "r²SCAN", "starting_structure": "a guess, made by putting other elements into another crystal's structure, and relaxing or resizing it with learned potentials"}, "ground_state": {"method": "r²SCAN", "program": "our DFT code", "energy_above_hull_meV_per_atom": 0, "magnetic_order": "none"}, "notes_on_the_results": {"notes": ["Within 1.5 eV of the Fermi level the density of states, per eV and atom and averaged over about 0.1 eV, is highest (0.54) at +1.45 eV. Within 1.5 eV of the Fermi level it is lowest (0.27) at the lower end of that range."]}, "run_times": {"this_property": ["Our DFT code, r²SCAN single point with density of states, 2 runs (14 atoms, 405 k-points, 2,304-point k-mesh for the density of states): 48 to 61 s each on 16 vCPUs (AMD EPYC).", "Of these, the runs added for the analysis of the shells (methods run: r²SCAN) used 13 vCPU-minutes.", "Of these, the runs added for the analysis of the Fermi level (methods run: r²SCAN) used 16 vCPU-minutes.", "A calculation may also rest on runs that weren't added for it."]}}